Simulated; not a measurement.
{"series": "Ordered monolayers: R = octyl; bare Ir(111); 3.93 molecules per nm²", "what_changes": "the head", "about": "These values are gathered from the members' own records, and the series may have further members that aren't given here. A pair of members is compared in the methods that have both. The methods disagree on it if two put it in opposite orders, each by more than any stated margin, and it's otherwise too close to tell if one is within that margin. Signs are counted likewise. A percentage is null where the mean size is within the margin. Agreement between methods doesn't show that they're right.", "quantities": [{"quantity": "the energy of the equation, per molecule, in eV"}, {"quantity": "the change of work function, in eV", "members": [{"member": "R–COOH → RCOO* + ½ H₂", "rev-vdW-DF2": -2.1, "r²SCAN+rVV10": -2.1, "optB88-vdW": -2.04, "BEEF-vdW": -1.93}, {"member": "R–C≡CH → RCC* + ½ H₂", "rev-vdW-DF2": -1.88, "r²SCAN+rVV10": -1.88, "optB88-vdW": -1.84, "BEEF-vdW": -1.74}, {"member": "R–NH₂ → RNH₂*", "rev-vdW-DF2": -3.11, "r²SCAN+rVV10": -3.14, "optB88-vdW": -3.1, "BEEF-vdW": -3.05}, {"member": "R–OH → RO* + ½ H₂", "rev-vdW-DF2": -1.24, "r²SCAN+rVV10": -1.18, "optB88-vdW": -1.17, "BEEF-vdW": -1.06}, {"member": "R–PO(OH)₂ → RPO₃* + H₂", "rev-vdW-DF2": -1.72, "r²SCAN+rVV10": -1.6, "optB88-vdW": -1.65, "BEEF-vdW": -1.49}, {"member": "R–PO(OH)₂ → RPO₃H* + ½ H₂", "rev-vdW-DF2": -2.08, "r²SCAN+rVV10": -2.05, "optB88-vdW": -2.03, "BEEF-vdW": -1.92}, {"member": "R–SH → RS* + ½ H₂", "rev-vdW-DF2": -2.0, "r²SCAN+rVV10": -1.97, "optB88-vdW": -1.95, "BEEF-vdW": -1.84}, {"member": "R–SO₃H → RSO₃* + ½ H₂", "rev-vdW-DF2": -0.39, "r²SCAN+rVV10": -0.32, "optB88-vdW": -0.33, "BEEF-vdW": -0.21}], "agreement": {"margin": 0.3, "r²SCAN+rVV10 against rev-vdW-DF2": {"on_each_member's_sign": {"agree": 8, "disagree": 0}, "on_each_pair's_order": {"agree": 20, "disagree": 0, "too_close_to_tell": 8}, "mean_difference": 0.035, "mean_absolute_difference_as_percent_of_the_mean_size": 2.3, "mean_absolute_difference_in_changes_between_members_as_percent_of_their_mean_size": 6.4}, "optB88-vdW against rev-vdW-DF2": {"on_each_member's_sign": {"agree": 8, "disagree": 0}, "on_each_pair's_order": {"agree": 20, "disagree": 0, "too_close_to_tell": 8}, "mean_difference": 0.0513, "mean_absolute_difference_as_percent_of_the_mean_size": 2.8, "mean_absolute_difference_in_changes_between_members_as_percent_of_their_mean_size": 2.5}, "BEEF-vdW against rev-vdW-DF2": {"on_each_member's_sign": {"agree": 7, "disagree": 0, "too_close_to_tell": 1}, "on_each_pair's_order": {"agree": 20, "disagree": 0, "too_close_to_tell": 8}, "mean_difference": 0.16, "mean_absolute_difference_as_percent_of_the_mean_size": 8.8, "mean_absolute_difference_in_changes_between_members_as_percent_of_their_mean_size": 5.9}}}]}